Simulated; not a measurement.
{"step": "Ti(CH3C(CH2)CH3)(CH3)Cl2* → Ti(CH3)Cl2* + CH3C(CH2)CH3*", "face": "Al₃Ti(110)", "method": "r²SCAN+rVV10 single points in two plane-wave PAW programs, our DFT code and VASP 6.6.1 (at 600 eV, mostly on its GW or hard potentials, with real-space projectors and from a rough start in RPBE), on a saddle and the minima on its two sides, as rev-vdW-DF2 made them from a learned potential's path. They share the slab of 84 atoms, the k-mesh and the smearing. Both values are without spin, so that they can be compared. rev-vdW-DF2 found no moment at the saddle, though r²SCAN may have a lower, magnetic state. The minima needn't be the lowest states of the reactants and products, and a star marks what is adsorbed. This tests the programs, and says nothing of the functional's own error.", "bonded": {"before": "Ti to 4 Al and 1 Ti; C to 1 Al (×3); Cl to 1 Al (×2)", "top": "Ti to 4 Al and 1 Ti; C to 2 Al; C to 1 Al (×2); Cl to 1 Al (×2)", "after": "Ti to 4 Al and 1 Ti; C to 2 Al; C to 1 Al (×2); Cl to 1 Al (×2)"}, "top_above_the_minimum_before_it_eV": {"our DFT code": 0.215, "VASP": 0.213, "difference": "0.002 eV, 0.9% of their mean size"}, "top_above_the_minimum_after_it_eV": {"our DFT code": 0.155, "VASP": 0.159, "difference": "0.004 eV, 2.5% of their mean size"}, "run_times": ["r²SCAN+rVV10 single point on a slab in our DFT code, with a search for lower electronic states, 3 runs (103 atoms): 123 to 218 s each on 16 vCPUs (AMD EPYC)."]}